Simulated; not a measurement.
{"property": "how strain changes a point defect's energies", "host": "wurtzite GaN", "formula": "GaN", "defect": "F on a site of N paired with Zn on a site of Ga", "symbol": "F_N–Zn_Ga", "method": "Plane-wave PAW DFT, in a supercell of 156 sites with one k-point away from Γ, Gaussian smearing of 0.01 eV and no symmetry, at 0 K and without vibrations, dispersion or spin–orbit coupling. Each charge starts from its own lowest site, structure and spin, which a search of many sites, rebonded shapes and random moves had found in r²SCAN and HSE06, without strain and with an older build. HSE06 relaxed the atoms to 0.005 eV/Å without strain, and to 0.01 at each strain of the series. DD-r²SCAN and r²SCAN each moved the atoms again, without strain. Each method has its own lattice and elastic constants, and its cutoff's middle is 510 eV in HSE06, 570 eV in DD-r²SCAN and 570 eV in r²SCAN. DD-r²SCAN is a dielectric-dependent global hybrid on r²SCAN, whose 18.4% of exact exchange is the inverse of r²SCAN's optical permittivity. G₀W₀ gives only the slope of the host's gap, on r²SCAN's orbitals and lattice and among 6×6×2 k-points, and warned that its gap or screening isn't converged. Each relaxed cell was searched for lower electronic states. A strained one starts from the unstrained structure and magnetic order, so another form may come lower under strain. Dipoles come from the stress less the perfect supercell's, averaged over the defect's own symmetry. Charged formation energies have Kumagai and Oba's correction, with r²SCAN's static permittivity and its slope in the strain. Their dipoles take the band edge's own slope, in place of the program's estimated offset.", "known_error": "Against measurements, and as a share of their mean size, HSE06 missed the volumes of 12 dopants in Si, Ge, GaAs and diamond by 20% on average, the pressure shifts of 16 levels in Si, Ge, GaAs and InP by 19%, and the traceless dipoles of 6 defects in Si and diamond by 26%, with every clear sign right. Most of those levels' shifts are largely the band's own. No other host was checked, and so no oxide or nitride.", "definitions": "Strain and stress are positive in tension. The conventional cell's a lies along x and its b in the plane of x and y, and tensors are listed as xx, yy, zz, yz, xz and xy. The elastic dipole is minus the formation energy's slope in the strain, with the atoms' chemical potentials fixed. The relaxation volume is that energy's slope in the pressure, where 1 Å³ is 6.24 meV/GPa. It's the crystal's change of volume at a fixed number of sites. An atom's listed neighbours are only its nearest, and may leave out bonds that are over about a tenth longer. A charged defect's values depend on where its electrons go, and have the Fermi level tied to the valence band's top unless they name the conduction band. Where a strain splits either edge, dipoles and slopes take its mean, while the series takes the highest valence state and the lowest conduction one. Under biaxial strain the crystal is a film on the named plane with a free face, and under uniaxial stress a bar along the named direction with free sides, both by linear elasticity. Slopes are for the printed orientation under each equivalent plane or direction. The series takes at each sign the one that lowers the energy most, as if the defect could turn. Each charge is oriented and turned by itself, so the difference of two charges' printed slopes needn't be a level's. The values hold only for the printed form and its copies under the host's symmetry. Any form on an unlike site or along an unlike bond (basal instead of along c, or the reverse) wasn't strained, though it can lie close in energy and have slopes of the other sign.", "notes": [], "host_crystal": {"space_group": "P6_3mc", "a_b_c_Å": {"HSE06": [3.185, 3.185, 5.178], "DD-r²SCAN": [3.171, 3.171, 5.157], "r²SCAN": [3.184, 3.184, 5.184]}, "volume_per_atom_Å3": {"HSE06": 11.37, "DD-r²SCAN": 11.23, "r²SCAN": 11.38}, "bulk_modulus_GPa": {"HSE06": 199, "DD-r²SCAN": 209, "r²SCAN": 196}, "elastic_constants_in_HSE06_GPa": {"C11": 368, "C12": 134, "C13": 96, "C33": 402, "C44": 101, "C66": 117}, "band_gap_eV": {"HSE06": 3.22, "DD-r²SCAN": 3.81, "r²SCAN": 2.37}, "gap_under_pressure_meV_per_GPa": {"HSE06": 38.6, "DD-r²SCAN": 37.6, "r²SCAN": 35.7, "G₀W₀": 46.2}, "dipole_to_add_per_unit_charge_for_the_conduction_band_in_HSE06_eV": [5.9, 5.9, 11.2, 0.0, 0.0, 0.0]}, "states": [{"charge": 1, "net_spin_μB": 0, "structure_in_HSE06": {"point_group_within_0.1_Å": "m", "in_words": "One F has 3 Ga at 2.12 to 2.19 Å and 1 Zn at 2.44 Å, and lies 0.19 Å from a site of N, which in the perfect crystal has 4 neighbours at a mean 1.95 Å. One Zn has 3 N at 1.95 Å, and lies 0.30 Å from a site of Ga, which in the perfect crystal has 4 neighbours at a mean 1.95 Å.", "nearest_atoms_Å": ["F 1.00 -0.58 -0.39", "Zn -1.00 0.58 0.39", "N -0.75 0.43 2.32", "N -0.74 2.35 -0.37", "N -2.41 -0.53 -0.37", "Ga 0.84 -2.55 0.36", "Ga 2.63 0.54 0.37", "Ga 0.84 -0.48 -2.58"]}, "Bader_charges_and_volumes_in_HSE06": "F -0.84 e and 12.6 Å³; Zn +1.12 e and 11.1 Å³; the perfect host's Ga +1.69 e and 9.1 Å³; the perfect host's N -1.69 e and 13.7 Å³", "elastic_dipole_eV": {"HSE06": [9.3, 9.3, 6.0, -0.1, 0.1, 0.0], "DD-r²SCAN": [9.2, 9.1, 5.7, -0.1, 0.1, 0.0], "r²SCAN": [9.0, 9.0, 5.6, -0.1, 0.1, 0.0]}, "relaxation_volume_Å3": {"HSE06": 6.6, "DD-r²SCAN": 6.1, "r²SCAN": 6.4}, "relaxation_volume_with_the_Fermi_level_at_the_conduction_band_Å3": {"HSE06": 12.8, "DD-r²SCAN": 12.2, "r²SCAN": 12.1}, "slopes_of_the_formation_energy": {"meV_per_%_of_biaxial_strain": {"(0 0 1)": {"HSE06": -158, "DD-r²SCAN": -155, "r²SCAN": -154}}, "meV_per_%_of_strain_under_uniaxial_stress": {"[1 0 0], [1 1 0], [0 1 0]": {"HSE06": -54, "DD-r²SCAN": -52, "r²SCAN": -52}}}}, {"charge": -1, "net_spin_μB": 0, "structure_in_HSE06": {"point_group_within_0.1_Å": "1", "in_words": "One F lies between the sites, with 1 Ga at 1.88 Å, 1 Zn at 2.08 Å and 1 Ga at 2.15 Å. One Zn has 3 N at 1.97 to 1.99 Å and 1 F at 2.08 Å, and lies 0.25 Å from a site of Ga, which in the perfect crystal has 4 neighbours at a mean 1.95 Å. A site of N, which in the perfect crystal has 4 neighbours at a mean 1.95 Å, is empty, with 2 Ga at 1.80 to 1.82 Å, 1 Zn at 2.20 Å and 1 Ga at 2.29 Å from its middle. The host's other largest moves are Ga by 0.34 Å.", "nearest_atoms_Å": ["F 0.47 0.22 -0.64", "Zn -1.13 0.42 0.68", "Ga 0.80 -2.29 0.65", "Ga 2.19 0.09 0.64", "Ga 0.63 -0.59 -2.33", "N -2.59 -0.66 -0.09", "N -0.93 0.28 2.63", "N -0.99 2.26 -0.06"]}, "Bader_charges_and_volumes_in_HSE06": "F -0.86 e and 10.4 Å³; Zn +1.13 e and 10.6 Å³", "elastic_dipole_eV": {"HSE06": [6.5, 3.4, 15.0, -1.1, 1.2, -4.4], "DD-r²SCAN": [6.2, 3.1, 14.9, -1.1, 1.2, -4.6], "r²SCAN": [5.6, 2.7, 14.3, -1.0, 1.2, -4.5]}, "relaxation_volume_Å3": {"HSE06": 6.7, "DD-r²SCAN": 6.2, "r²SCAN": 6.1}, "relaxation_volume_with_the_Fermi_level_at_the_conduction_band_Å3": {"HSE06": 0.5, "DD-r²SCAN": 0.2, "r²SCAN": 0.4}, "slopes_of_the_formation_energy": {"meV_per_%_of_biaxial_strain": {"(0 0 1)": {"HSE06": -27, "DD-r²SCAN": -21, "r²SCAN": -15}}, "meV_per_%_of_strain_under_uniaxial_stress": {"[1 0 0]": {"HSE06": -30, "DD-r²SCAN": -27, "r²SCAN": -24}, "[1 1 0]": {"HSE06": 52, "DD-r²SCAN": 57, "r²SCAN": 56}, "[0 1 0]": {"HSE06": -49, "DD-r²SCAN": -50, "r²SCAN": -47}}}}], "levels": [{"transition": "(+1/-1)", "notes": ["In r²SCAN it lies outside the gap."], "above_the_valence_band_eV": {"HSE06": 3.17, "DD-r²SCAN": 3.4, "r²SCAN": 2.55}, "growth_of_its_distance_from_the_valence_band_meV_per_GPa": {"HSE06": 0, "DD-r²SCAN": 0, "r²SCAN": -1}, "growth_of_its_distance_from_the_conduction_band_meV_per_GPa": {"HSE06": 38, "DD-r²SCAN": 37, "r²SCAN": 36}}], "agreement_of_the_methods": "Each of the defect's volumes and slopes has 3 methods. Of the 10 that aren't close to zero, they agree on every sign, and their range is a median 7% of the largest size.", "series_in_HSE06": {"hydrostatic_pressure": {"volume_change_%": [-1.5, 0.0, 1.5], "pressure_GPa": [3.09, 0.0, -2.88], "band_gap_eV": [3.341, 3.225, 3.11], "charge_+1": {"change_in_formation_energy_meV": [122, 0, -123], "the_same_at_the_conduction_band_meV": [238, 0, -238], "mean_distance_from_F_to_its_3_nearest_Ga_Å": [2.128, 2.143, 2.157], "mean_distance_from_Zn_to_its_3_nearest_N_Å": [1.94, 1.949, 1.958]}, "charge_-1": {"change_in_formation_energy_meV": [122, 0, -127], "mean_distance_from_F_to_its_1_nearest_Ga_Å": [1.874, 1.879, 1.883], "mean_distance_from_Zn_to_its_3_nearest_N_Å": [1.969, 1.979, 1.988]}, "(+1/-1)_above_the_valence_band_eV": [3.167, 3.167, 3.165], "notes": ["At +1.5%, (+1/-1) lies in the conduction band, so the charge -1 isn't stable in the gap there, though the supercell holds it."]}, "biaxial_strain_on_(0 0 1)": {"strain_%": [-2.0, -1.0, 0.0, 1.0, 2.0], "stress_GPa": [-9.77, -4.71, 0.0, 4.37, 8.4], "volume_change_per_unit_strain": 1.52, "band_gap_eV": [3.321, 3.282, 3.225, 3.094, 2.944], "rise_of_the_valence_top_beyond_its_mean_slope_meV": [15, 4, 0, 62, 137], "charge_+1": {"change_in_formation_energy_meV": [300, 154, 0, -103, -206], "the_same_at_the_conduction_band_meV": [396, 211, 0, -234, -487], "mean_distance_from_F_to_its_3_nearest_Ga_Å": [2.124, 2.133, 2.143, 2.151, 2.16], "mean_distance_from_Zn_to_its_3_nearest_N_Å": [1.933, 1.941, 1.949, 1.957, 1.965]}, "charge_-1": {"change_in_formation_energy_meV": [-32, 6, 0, -106, -259], "mean_distance_from_F_to_its_1_nearest_Ga_Å": [1.846, 1.862, 1.879, 1.897, 1.924], "mean_distance_from_Zn_to_its_3_nearest_N_Å": [1.967, 1.972, 1.979, 1.986, 1.995]}, "(+1/-1)_above_the_valence_band_eV": [3.001, 3.093, 3.167, 3.165, 3.14], "notes": ["At +1% and +2%, (+1/-1) lies in the conduction band, so the charge -1 isn't stable in the gap there, though the supercell holds it."]}, "uniaxial_stress_along_[1 0 0]_unless_another_is_named": {"strain_%": [-1.0, 0.0, 1.0], "stress_GPa": [-3.15, 0.0, 3.02], "volume_change_per_unit_strain": 0.52, "band_gap_eV": [3.206, 3.225, 3.166], "rise_of_the_valence_top_beyond_its_mean_slope_meV": [39, 0, 36], "charge_+1": {"direction": ["[1 1 0]", null, "[1 0 0]"], "change_in_formation_energy_meV": [89, 0, -22], "the_same_at_the_conduction_band_meV": [70, 0, -81], "mean_distance_from_F_to_its_3_nearest_Ga_Å": [2.134, 2.143, 2.144], "mean_distance_from_Zn_to_its_3_nearest_N_Å": [1.944, 1.949, 1.951]}, "charge_-1": {"direction": ["[1 1 0]", null, "[0 1 0]"], "change_in_formation_energy_meV": [-98, 0, -88], "mean_distance_from_F_to_its_1_nearest_Ga_Å": [1.87, 1.879, 1.885], "mean_distance_from_Zn_to_its_3_nearest_N_Å": [1.973, 1.979, 1.979]}, "(+1/-1)_above_the_valence_band_eV": [3.073, 3.167, 3.134]}}, "run_times": ["HSE06 relaxation and search for lower states of the perfect supercell, in the DFT code (156 atoms): 30 s on one H200.", "HSE06 relaxation and search for lower states, in the DFT code, 2 runs (156 atoms): 30 s each on one H100.", "HSE06 relaxations and searches for lower states under strain of the perfect supercell, in the DFT code, 4 runs (156 atoms): 46 to 88 s each on one H200.", "HSE06 relaxations and searches for lower states under strain of the perfect supercell, in the DFT code (156 atoms): 52 s on one H100.", "HSE06 relaxations and searches for lower states under strain, in the DFT code, 2 runs (156 atoms): 183 to 207 s each on one H100.", "DD-r²SCAN relaxation and search for lower states of the perfect supercell, in the DFT code (156 atoms): 40 s on one H200.", "DD-r²SCAN relaxation and search for lower states, in the DFT code, 2 runs (156 atoms): 39 to 41 s each on one H100.", "r²SCAN relaxation and search for lower states of the perfect supercell, in the DFT code (156 atoms): 181 s on 8 vCPUs (AMD EPYC).", "r²SCAN relaxation and search for lower states, in the DFT code, 2 runs (156 atoms): 214 to 290 s each on 8 vCPUs (AMD EPYC 9755)."]}